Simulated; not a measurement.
{"formula": "Y3PtZn3Si2", "space_group": "P-62m", "property": "Bader charges", "method": {"name": "r²SCAN, with Bader's analysis of the density", "program": "our DFT code", "known_error": "In our tests on over 100 crystals, our DFT code's and VASP's mean charges of an element differed by 0.01 e in the median, and by about 0.3 e at most, in perchlorates, where our DFT code's match a calculation with all the electrons."}, "notes": ["A Bader charge is not an oxidation state: in a salt it's usually smaller, and in an alloy it also counts how the atoms share the space.", "Our own script averages the atoms' charges, and gives any maximum of the density on a bond between two like atoms of a non-metal or metalloid to those atoms.", "Electrons between the atoms, as in an electride, count as an atom's unless the density has a maximum there.", "The values leave out spin–orbit coupling."], "values": {"mean_charges_e": {"Y": 1.65, "Pt": -1.75, "Zn": 0.0, "Si": -1.6}, "mean_basin_volumes_Å3": {"Y": 15.5, "Pt": 26.2, "Zn": 16.1, "Si": 26.1}}, "structure": {"cell": {"a": 6.885, "c": 4.216}, "sites": [["Y", "3f", 0.4146, 0, 0], ["Pt", "1a", 0, 0, 0], ["Zn", "3g", 0.7601, 0, 0.5], ["Si", "2d", "1/3", "2/3", 0.5]], "relaxed_in": "r²SCAN", "starting_structure": "a guess, made by putting other elements into another crystal's structure, and relaxing or resizing it with learned potentials"}, "ground_state": {"method": "r²SCAN", "program": "our DFT code", "energy_above_hull_meV_per_atom": 3, "magnetic_order": "none"}, "run_times": {"this_property": ["Our DFT code, r²SCAN single point with Bader charges (9 atoms, 588 k-points): 29 s on 4 vCPUs (AMD EPYC)."]}}